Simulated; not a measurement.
{"material": "P2₁/c La₂Si₂O₇(011) on R3m BaTiO₃(11-20)", "family": "junctions of semiconductors and insulators", "design": {"substrate": "BaTiO3 R3m", "film": "La2Si2O7", "fit": 1}, "method": "One abrupt interface between two stoichiometric slabs in vacuum, at 0 K, with the film strained to the substrate. Indices are on the axes of each space group's standard setting. Each crystal was relaxed beforehand in r²SCAN+rVV10 in VASP. The learned potential PET-MAD ranked its faces and endings, and with D3 chose the arrangement, and but for magnetic metals and some other magnets set the film's thinning and inner displacements and each slab's far face, which DFT holds as they are. r²SCAN+rVV10 in our DFT code (PAW, 480 eV, dipole correction) relaxed up to 6 Å on each side of the interface, and the same atoms of each slab alone, for up to three pairs of endings. The values are those of the pair with the highest work of separation less the cost of its two cuts, which is the potential's less what the bare slabs gain in DFT. Band edges are those of the unstrained bulk crystals in HSE06, plus any spin–orbit shift from r²SCAN in VASP, lined up by the atoms' potentials in each slab's middle, and followed to the interface along any field there.", "check_against_measurements": {"summary": "The valence offsets were compared with published measurements on 103 pairs, whatever face was measured, and the conduction offsets on 40, many of them derived from measured gaps. They were 0.91 and 0.93 eV off (root mean square). Half of the valence offsets were within 0.38 eV, but 19 missed by over 1 eV, and the worst by 3.9 eV. Sorted afterwards, those with a face that is said to be made neutral by a partly filled plane, or with a warning of a field, did no better than predicting no change, and those with a gap of over 6 eV were about 1.2 eV off. The work and the dipole are unchecked. About a fifth of the library was added after this comparison: most of its magnets, ordered alloys and semimetals, every crystal of over 24 atoms, and those with Pr, Nd or a noble gas.", "properties": {"valence offset": {"bar": "missed, with a mean error in a change of 0.92 eV, against a bar of 0.35 and 1.76 for predicting no change", "least_change_taken_as_resolved": "0.95 eV"}, "conduction offset": {"bar": "missed, with a mean error in a change of 0.70 eV, against a bar of 0.35 and 1.42 for predicting no change", "least_change_taken_as_resolved": "0.95 eV"}}}, "warnings": ["Only those faces of La₂Si₂O₇ that have small cells were tried, so it may have one of lower energy.", "Nothing tests how far the two crystals would react in time, or whether this interface could be grown. Other faces, endings or oxygen contents can give very different values."], "caution": "Some of these results are doubtful; see the notes after them.", "substrate": {"formula": "BaTiO3", "space_group": "R3m", "lattice_lengths_A": [5.654, 5.654, 6.944], "face": "(11-20)", "cells_in_the_ending": 1, "outer_planes_before_relaxing": "O, BaTiO at 1.4 Å, O₂ at 2.8 Å (the cut goes through a plane of O₂, and leaves it partly filled, with O)", "on_the_relaxed_bare_face": "each element's outermost atom lies at a depth of 0.0 Å for O, 1.0 Å for Ba and 1.2 Å for Ti", "hse06_gap_eV": 3.67, "r2scan_rvv10_gap_without_spin_orbit_coupling_eV": 2.6, "spin_orbit_coupling_included": true, "bare_ionisation_energy_eV": 7.01, "bare_electron_affinity_eV": 3.35}, "film": {"formula": "La2Si2O7", "space_group": "P2_1/c", "lattice_lengths_A": [5.424, 8.746, 14.177], "face": "(011)", "cells_in_the_ending": 1, "outer_planes_before_relaxing": "La, La at 0.4 Å, O₂ at 0.9 Å, O₃ at 1.4 Å (the cut goes through a plane of La₂O, and leaves it partly filled, with La)", "on_the_relaxed_bare_face": "each element's outermost atom lies at a depth of 0.0 Å for La, 0.1 Å for O and 1.1 Å for Si", "note": "The lattice lengths are the unstrained crystal's, and the bare levels the strained film's.", "hse06_gap_eV": 6.95, "r2scan_rvv10_gap_without_spin_orbit_coupling_eV": 5.57, "spin_orbit_coupling_included": true, "bare_ionisation_energy_eV": 6.98, "bare_electron_affinity_eV": 0.03}, "fit": "1 cell of La₂Si₂O₇(011) on 4 of BaTiO₃(11-20), with [100] along [1-102], in 90.7 Å² and 272 atoms; the film is strained by +4.4% and +1.4% in the plane and −2.1% along its normal", "values": {"valence_offset_eV": -0.69, "conduction_offset_eV": 2.59, "work_of_separation_J_per_m2": 1.12, "shortest_distance_across_A": 2.12, "interface_dipole_eV": -0.73, "alignment": "straddling (type I), with the lower conduction edge in BaTiO₃ and the higher valence edge in BaTiO₃"}, "standard_errors": {}, "definitions": {"valence_offset_eV": "The film's valence edge less the substrate's.", "conduction_offset_eV": "The film's conduction edge less the substrate's.", "work_of_separation_J_per_m2": "The energy to part the interface into two relaxed slabs, with the film still strained.", "shortest_distance_across_A": "The shortest distance between an atom of the substrate and one of the film.", "interface_dipole_eV": "How far joining raises the film's levels against the substrate's, from where a common vacuum level puts them."}, "search": ["the learned potential PET-MAD, with D3's dispersion, relaxed 32 placings, and has a work of separation of 1.21 J/m² for this one", "BaTiO₃ ends, before relaxing and in one cell of its face, in O, BaTiO at 1.4 Å, O₂ at 2.8 Å (the cut goes through a plane of O₂, and leaves it partly filled, with O)", "La₂Si₂O₇ ends, before relaxing and in one cell of its face, in La, La at 0.4 Å, O₂ at 0.9 Å, O₃ at 1.4 Å (the cut goes through a plane of La₂O, and leaves it partly filled, with La)"], "other_endings": [], "bonding": "shortest distance across 2.12 Å (O–Ti, the film's atom first); contacts within 1.17 times their covalent radii and 0.7 Å of both atoms' shortest: O–Ti 1.1 per nm² at 2.12 Å, La–O 6.6 per nm² at 2.29–2.67 Å, O–Ba 7.7 per nm² at 2.56–3.21 Å, Si–Ba 1.1 per nm² at 3.36 Å", "structure": {"cell_A": [[0.015, 5.664, 0.0], [-16.006, 0.0, 0.0], [0.0, 0.0, 56.0]], "symbols": "O Ba Ti O O O Ba Ti O O O Ba Ti O O O Ba Ti O O O Ba Ti O O O Ba Ti O O O Ba Ti O O O Ba Ti O O O Ba Ti O O O Ba Ti O O O Ba Ti O O O Ba Ti O O O Ba Ti O O O Ba Ti O O O Ba Ti O O O Ba Ti O O O Ba Ti O O O Ba Ti O O O Ba Ti O O O Ba Ti O O O Ba Ti O O O Ba Ti O O O Ba Ti O O O Ba Ti O O O Ba Ti O O O Ba Ti O O O Ba Ti O O O Ba Ti O O La La O O O O O La O Si O O Si O Si Si O O O La O O O O La O O O Si Si O Si O O Si O La O O O O O La La La La O O O O O La O Si O O Si O Si Si O O O La O O O O La O O O Si Si O Si O O Si O La O O O O O La La La La O O O O O La O Si O O Si O Si Si O O O La O O O O La O O O Si Si O Si O O Si O La O O O O O La La", "substrate_atoms": 140, "positions_from_the_learned_potential_A": [[-10.03, 4.23, 7.56], [-8.01, 5.64, 8.59], [-10.0, 3.03, 8.82], [-8.04, 2.67, 8.74], [-10.03, 4.16, 10.23], [-10.05, 1.24, 10.08], [-8.0, 2.82, 11.59], [-9.95, 0.08, 11.53], [-8.06, 5.61, 11.54], [-10.04, 1.34, 12.96], [-10.04, 4.17, 12.99], [-7.99, 5.66, 14.39], [-9.96, 2.89, 14.39], [-8.06, 2.77, 14.39], [-10.04, 4.17, 15.78], [-10.04, 1.34, 15.82], [-8.0, 2.83, 17.21], [-9.97, 0.05, 17.21], [-8.06, 5.6, 17.21], [-10.04, 1.34, 18.61], [-10.04, 4.17, 18.64], [-7.99, 5.66, 20.04], [-9.96, 2.89, 20.04], [-8.06, 2.77, 20.04], [-10.03, 4.15, 21.43], [-10.03, 1.34, 21.53], [-8.01, 2.81, 22.83], [-9.89, 0.07, 22.93], [-8.05, 5.59, 22.86], [-10.03, 1.26, 24.39], [-10.03, 4.15, 24.23], [-8.02, 5.53, 26.59], [-9.95, 2.96, 25.56], [-8.09, 2.7, 25.74], [-10.34, 4.01, 26.97], [-6.03, 4.23, 7.56], [-4.01, 5.64, 8.59], [-6.0, 3.03, 8.82], [-4.04, 2.67, 8.74], [-6.03, 4.16, 10.23], [-6.05, 1.24, 10.08], [-4.0, 2.82, 11.59], [-5.95, 0.08, 11.53], [-4.06, 5.61, 11.54], [-6.04, 1.34, 12.96], [-6.03, 4.17, 12.99], [-3.99, 5.66, 14.39], [-5.96, 2.89, 14.39], [-4.06, 2.77, 14.39], [-6.03, 4.17, 15.78], [-6.04, 1.34, 15.82], [-4.0, 2.83, 17.21], [-5.96, 0.05, 17.21], [-4.05, 5.6, 17.21], [-6.04, 1.34, 18.61], [-6.03, 4.17, 18.64], [-3.99, 5.66, 20.04], [-5.96, 2.89, 20.04], [-4.06, 2.77, 20.04], [-6.03, 4.16, 21.43], [-6.04, 1.34, 21.56], [-3.99, 2.81, 22.8], [-5.95, 0.05, 22.93], [-4.08, 5.61, 22.9], [-6.08, 1.18, 24.47], [-6.03, 4.09, 24.21], [-3.99, 5.6, 26.26], [-5.96, 2.86, 25.48], [-4.02, 2.63, 25.61], [-5.96, 3.88, 26.98], [-2.03, 4.23, 7.56], [-0.0, 5.64, 8.59], [-2.0, 3.03, 8.82], [-0.04, 2.67, 8.74], [-2.03, 4.16, 10.23], [-2.04, 1.24, 10.08], [0.0, 2.82, 11.59], [-1.94, 0.08, 11.53], [-0.06, 5.61, 11.54], [-2.04, 1.34, 12.96], [-2.03, 4.17, 12.99], [0.01, 5.66, 14.39], [-1.95, 2.89, 14.39], [-0.06, 2.77, 14.39], [-2.03, 4.17, 15.78], [-2.04, 1.34, 15.82], [0.0, 2.83, 17.21], [-1.96, 0.05, 17.21], [-0.05, 5.6, 17.21], [-2.04, 1.34, 18.61], [-2.03, 4.17, 18.64], [0.01, 5.66, 20.04], [-1.95, 2.89, 20.04], [-0.06, 2.77, 20.04], [-2.05, 4.16, 21.41], [-2.05, 1.34, 21.51], [-15.98, 2.82, 22.85], [-1.97, 0.06, 22.89], [-0.08, 5.58, 22.88], [-2.03, 1.23, 24.37], [-2.06, 4.13, 24.17], [-16.0, 0.05, 25.7], [-2.05, 2.96, 25.53], [-0.08, 2.74, 25.72], [-1.98, 4.1, 26.89], [-14.03, 4.23, 7.56], [-12.01, 5.64, 8.59], [-14.0, 3.03, 8.82], [-12.05, 2.67, 8.74], [-14.04, 4.16, 10.23], [-14.05, 1.24, 10.08], [-12.0, 2.82, 11.59], [-13.95, 0.08, 11.53], [-12.07, 5.61, 11.54], [-14.04, 1.34, 12.96], [-14.04, 4.17, 12.99], [-11.99, 5.66, 14.39], [-13.96, 2.89, 14.39], [-12.07, 2.77, 14.39], [-14.04, 4.17, 15.78], [-14.04, 1.34, 15.82], [-12.0, 2.83, 17.21], [-13.97, 0.05, 17.21], [-12.06, 5.6, 17.21], [-14.04, 1.34, 18.61], [-14.04, 4.17, 18.64], [-11.99, 5.66, 20.04], [-13.96, 2.89, 20.04], [-12.07, 2.77, 20.04], [-14.04, 4.15, 21.43], [-14.04, 1.32, 21.47], [-12.0, 2.81, 22.82], [-13.95, 0.03, 22.85], [-12.08, 5.59, 22.89], [-14.09, 1.28, 24.25], [-14.02, 4.13, 24.29], [-12.08, 5.63, 25.7], [-13.9, 2.82, 25.65], [-12.05, 2.6, 25.61], [-13.93, 4.03, 27.03], [-7.82, 0.74, 48.44], [-1.62, 1.0, 48.25], [-9.46, 4.83, 48.32], [-9.71, 2.11, 47.97], [-1.35, 3.28, 48.11], [-15.58, 0.57, 47.82], [-6.58, 2.45, 47.83], [-11.63, 0.55, 47.38], [-3.1, 5.08, 47.2], [-9.65, 3.59, 47.26], [-6.4, 5.08, 47.15], [-3.38, 2.25, 47.05], [-2.46, 3.61, 46.98], [-13.53, 1.97, 46.77], [-6.76, 3.56, 46.65], [-14.56, 0.73, 46.58], [-11.0, 4.02, 46.48], [-13.54, 5.12, 46.41], [-8.36, 3.57, 46.25], [-4.73, 0.78, 45.79], [-1.84, 3.6, 45.44], [-5.9, 3.03, 45.39], [-11.29, 1.34, 45.37], [-15.5, 0.88, 45.25], [-12.68, 3.48, 44.88], [-9.04, 0.59, 44.29], [-3.77, 4.93, 44.13], [-6.39, 0.15, 44.17], [-2.71, 3.69, 44.07], [-10.62, 0.85, 43.98], [-3.54, 2.3, 43.77], [-15.1, 0.82, 43.69], [-14.01, 2.03, 43.35], [-11.32, 5.19, 43.38], [-7.73, 0.53, 43.36], [-14.38, 5.09, 43.25], [-5.78, 3.58, 43.13], [-10.87, 2.11, 42.97], [-1.76, 4.1, 42.82], [-0.37, 1.18, 42.77], [-7.49, 1.89, 42.5], [-7.84, 4.97, 42.24], [-2.66, 0.68, 42.08], [-15.73, 3.48, 41.92], [-12.69, 0.76, 41.58], [-9.75, 3.56, 41.43], [-4.56, 4.93, 41.27], [-4.91, 2.34, 41.01], [-12.04, 3.04, 40.74], [-10.65, 0.13, 40.69], [-1.55, 2.14, 40.54], [-6.64, 0.65, 40.38], [-14.02, 4.81, 40.26], [-4.68, 3.71, 40.14], [-1.08, 4.71, 40.13], [-14.42, 2.21, 40.16], [-13.32, 3.41, 39.82], [-8.83, 1.91, 39.79], [-1.78, 3.37, 39.5], [-9.7, 0.56, 39.45], [-5.98, 4.13, 39.28], [-8.67, 4.96, 39.29], [-3.36, 3.64, 39.21], [-15.89, 0.7, 38.75], [-12.91, 3.4, 38.26], [-1.03, 2.85, 38.17], [-6.47, 1.35, 38.22], [-10.59, 0.81, 38.12], [-7.62, 3.51, 37.63], [-4.14, 0.58, 37.17], [-14.82, 4.92, 37.09], [-1.52, 0.07, 37.1], [-13.81, 3.65, 36.92], [-5.72, 0.84, 36.88], [-14.68, 2.29, 36.59], [-10.18, 0.8, 36.55], [-9.09, 2.0, 36.22], [-6.4, 5.16, 36.25], [-2.81, 0.5, 36.23], [-9.46, 5.06, 36.12], [-0.86, 3.55, 36.0], [-5.95, 2.08, 35.84], [-12.86, 4.07, 35.69], [-11.46, 1.15, 35.63], [-2.58, 1.86, 35.37], [-2.93, 4.94, 35.11], [-13.75, 0.65, 34.95], [-10.82, 3.45, 34.79], [-7.77, 0.73, 34.45], [-4.83, 3.53, 34.3], [-15.65, 4.9, 34.14], [0.0, 2.31, 33.88], [-7.13, 3.01, 33.61], [-5.73, 0.1, 33.56], [-12.64, 2.11, 33.41], [-1.72, 0.62, 33.25], [-9.11, 4.78, 33.13], [-15.79, 3.68, 33.04], [-12.24, 4.74, 33.02], [-9.48, 2.16, 33.02], [-8.42, 3.38, 32.69], [-3.99, 1.91, 32.61], [-12.9, 3.38, 32.4], [-4.82, 0.52, 32.31], [-1.18, 4.06, 32.34], [-3.72, 4.98, 32.24], [-14.49, 3.64, 32.1], [-11.01, 0.83, 31.46], [-8.04, 3.38, 31.1], [-12.14, 2.91, 31.07], [-1.15, 1.3, 30.93], [-5.73, 0.62, 30.95], [-2.77, 3.29, 30.7], [-15.22, 0.04, 29.26], [-10.22, 4.79, 30.17], [-12.55, 0.28, 29.12], [-9.16, 3.62, 29.86], [-0.83, 0.5, 29.56], [-9.96, 2.24, 29.61], [-4.97, 0.47, 29.46], [-3.96, 1.72, 29.42], [-1.43, 4.68, 29.54], [-13.96, 0.96, 28.72], [-4.38, 4.65, 29.33], [-12.03, 3.59, 28.83], [-1.18, 1.38, 28.25], [-8.16, 4.07, 28.69], [-6.07, 0.83, 28.31], [-14.14, 2.43, 29.36], [-14.09, 1.25, 27.09], [-6.18, 3.12, 29.1], [-15.96, 3.37, 28.18]], "relaxed_positions_A": [[-10.03, 4.23, 7.56], [-8.01, 5.64, 8.59], [-10.0, 3.03, 8.82], [-8.04, 2.67, 8.74], [-10.03, 4.16, 10.23], [-10.05, 1.24, 10.08], [-8.0, 2.82, 11.59], [-9.95, 0.08, 11.53], [-8.06, 5.61, 11.54], [-10.04, 1.34, 12.96], [-10.04, 4.17, 12.99], [-7.99, 5.66, 14.39], [-9.96, 2.89, 14.39], [-8.06, 2.77, 14.39], [-10.04, 4.17, 15.78], [-10.04, 1.34, 15.82], [-8.0, 2.83, 17.21], [-9.97, 0.05, 17.21], [-8.06, 5.6, 17.21], [-10.04, 1.34, 18.61], [-10.04, 4.17, 18.64], [-7.99, 5.66, 20.04], [-9.96, 2.89, 20.04], [-8.06, 2.77, 20.04], [-10.03, 4.15, 21.42], [-10.04, 1.34, 21.52], [-8.01, 2.81, 22.83], [-9.89, 0.07, 22.92], [-8.05, 5.59, 22.85], [-10.03, 1.26, 24.38], [-10.04, 4.16, 24.22], [-8.03, 5.54, 26.61], [-9.95, 2.97, 25.56], [-8.08, 2.72, 25.71], [-10.33, 4.03, 26.96], [-6.03, 4.23, 7.56], [-4.01, 5.64, 8.59], [-6.0, 3.03, 8.82], [-4.04, 2.67, 8.74], [-6.03, 4.16, 10.23], [-6.05, 1.24, 10.08], [-4.0, 2.82, 11.59], [-5.95, 0.08, 11.53], [-4.06, 5.61, 11.54], [-6.04, 1.34, 12.96], [-6.03, 4.17, 12.99], [-3.99, 5.66, 14.39], [-5.96, 2.89, 14.39], [-4.06, 2.77, 14.39], [-6.03, 4.17, 15.78], [-6.04, 1.34, 15.82], [-4.0, 2.83, 17.21], [-5.96, 0.05, 17.21], [-4.05, 5.6, 17.21], [-6.04, 1.34, 18.61], [-6.03, 4.17, 18.64], [-3.99, 5.66, 20.04], [-5.96, 2.89, 20.04], [-4.06, 2.77, 20.04], [-6.03, 4.16, 21.42], [-6.05, 1.34, 21.55], [-3.99, 2.81, 22.8], [-5.95, 0.06, 22.93], [-4.08, 5.61, 22.88], [-6.08, 1.18, 24.46], [-6.02, 4.1, 24.2], [-3.99, 5.62, 26.29], [-5.97, 2.87, 25.48], [-4.02, 2.65, 25.6], [-5.97, 3.9, 26.97], [-2.03, 4.23, 7.56], [-0.0, 5.64, 8.59], [-2.0, 3.03, 8.82], [-0.04, 2.67, 8.74], [-2.03, 4.16, 10.23], [-2.04, 1.24, 10.08], [0.0, 2.82, 11.59], [-1.94, 0.08, 11.53], [-0.06, 5.61, 11.54], [-2.04, 1.34, 12.96], [-2.03, 4.17, 12.99], [0.01, 5.66, 14.39], [-1.95, 2.89, 14.39], [-0.06, 2.77, 14.39], [-2.03, 4.17, 15.78], [-2.04, 1.34, 15.82], [0.0, 2.83, 17.21], [-1.96, 0.05, 17.21], [-0.05, 5.6, 17.21], [-2.04, 1.34, 18.61], [-2.03, 4.17, 18.64], [0.01, 5.66, 20.04], [-1.95, 2.89, 20.04], [-0.06, 2.77, 20.04], [-2.05, 4.17, 21.41], [-2.05, 1.35, 21.5], [-15.98, 2.82, 22.85], [-1.97, 0.06, 22.89], [-0.08, 5.58, 22.87], [-2.03, 1.23, 24.36], [-2.05, 4.14, 24.16], [-16.0, 0.06, 25.69], [-2.05, 2.98, 25.52], [-0.08, 2.75, 25.7], [-1.98, 4.13, 26.86], [-14.03, 4.23, 7.56], [-12.01, 5.64, 8.59], [-14.0, 3.03, 8.82], [-12.05, 2.67, 8.74], [-14.04, 4.16, 10.23], [-14.05, 1.24, 10.08], [-12.0, 2.82, 11.59], [-13.95, 0.08, 11.53], [-12.07, 5.61, 11.54], [-14.04, 1.34, 12.96], [-14.04, 4.17, 12.99], [-11.99, 5.66, 14.39], [-13.96, 2.89, 14.39], [-12.07, 2.77, 14.39], [-14.04, 4.17, 15.78], [-14.04, 1.34, 15.82], [-12.0, 2.83, 17.21], [-13.97, 0.05, 17.21], [-12.06, 5.6, 17.21], [-14.04, 1.34, 18.61], [-14.04, 4.17, 18.64], [-11.99, 5.66, 20.04], [-13.96, 2.89, 20.04], [-12.07, 2.77, 20.04], [-14.04, 4.16, 21.43], [-14.04, 1.33, 21.46], [-12.01, 2.81, 22.82], [-13.94, 0.03, 22.86], [-12.07, 5.6, 22.88], [-14.08, 1.29, 24.23], [-14.02, 4.15, 24.28], [-12.07, 5.63, 25.71], [-13.9, 2.83, 25.65], [-12.05, 2.61, 25.61], [-13.92, 4.05, 27.02], [-7.81, 0.75, 48.45], [-1.62, 1.0, 48.26], [-9.46, 4.84, 48.33], [-9.7, 2.12, 47.98], [-1.34, 3.28, 48.12], [-15.58, 0.57, 47.83], [-6.57, 2.46, 47.85], [-11.63, 0.55, 47.39], [-3.1, 5.09, 47.21], [-9.64, 3.6, 47.27], [-6.4, 5.09, 47.16], [-3.38, 2.26, 47.06], [-2.45, 3.61, 46.99], [-13.52, 1.98, 46.78], [-6.75, 3.57, 46.66], [-14.55, 0.74, 46.59], [-10.99, 4.02, 46.5], [-13.53, 5.12, 46.43], [-8.35, 3.58, 46.26], [-4.73, 0.79, 45.8], [-1.83, 3.6, 45.46], [-5.89, 3.03, 45.41], [-11.28, 1.35, 45.38], [-15.5, 0.89, 45.26], [-12.67, 3.48, 44.89], [-9.03, 0.6, 44.31], [-3.77, 4.94, 44.14], [-6.39, 0.15, 44.18], [-2.7, 3.7, 44.09], [-10.61, 0.86, 44.0], [-3.53, 2.31, 43.78], [-15.09, 0.83, 43.7], [-14.0, 2.04, 43.36], [-11.31, 5.2, 43.39], [-7.72, 0.53, 43.38], [-14.37, 5.09, 43.26], [-5.77, 3.59, 43.14], [-10.86, 2.11, 42.99], [-1.76, 4.1, 42.84], [-0.37, 1.19, 42.78], [-7.49, 1.9, 42.51], [-7.84, 4.98, 42.25], [-2.66, 0.69, 42.09], [-15.73, 3.49, 41.94], [-12.68, 0.77, 41.6], [-9.74, 3.57, 41.44], [-4.55, 4.93, 41.28], [-4.9, 2.35, 41.02], [-12.04, 3.05, 40.75], [-10.64, 0.14, 40.7], [-1.55, 2.14, 40.55], [-6.63, 0.66, 40.39], [-14.02, 4.82, 40.28], [-4.68, 3.71, 40.16], [-1.07, 4.72, 40.14], [-14.41, 2.21, 40.17], [-13.32, 3.42, 39.84], [-8.83, 1.92, 39.8], [-1.78, 3.38, 39.51], [-9.69, 0.57, 39.47], [-5.98, 4.13, 39.29], [-8.66, 4.96, 39.3], [-3.35, 3.65, 39.22], [-15.88, 0.7, 38.76], [-12.91, 3.4, 38.27], [-1.02, 2.86, 38.18], [-6.46, 1.36, 38.23], [-10.59, 0.82, 38.13], [-7.61, 3.52, 37.64], [-4.13, 0.59, 37.18], [-14.81, 4.93, 37.1], [-1.51, 0.08, 37.11], [-13.8, 3.65, 36.94], [-5.71, 0.84, 36.89], [-14.67, 2.3, 36.6], [-10.18, 0.8, 36.57], [-9.09, 2.01, 36.23], [-6.4, 5.17, 36.26], [-2.81, 0.5, 36.25], [-9.46, 5.06, 36.13], [-0.86, 3.56, 36.01], [-5.95, 2.08, 35.85], [-12.85, 4.07, 35.71], [-11.46, 1.16, 35.65], [-2.57, 1.87, 35.38], [-2.92, 4.95, 35.12], [-13.75, 0.66, 34.96], [-10.81, 3.46, 34.81], [-7.77, 0.74, 34.47], [-4.83, 3.54, 34.31], [-15.64, 4.9, 34.15], [0.01, 2.32, 33.89], [-7.12, 3.02, 33.62], [-5.73, 0.11, 33.57], [-12.64, 2.11, 33.42], [-1.72, 0.63, 33.26], [-9.1, 4.79, 33.15], [-15.79, 3.69, 33.05], [-12.23, 4.74, 33.02], [-9.47, 2.17, 33.02], [-8.41, 3.39, 32.71], [-3.98, 1.91, 32.6], [-12.9, 3.38, 32.41], [-4.81, 0.52, 32.32], [-1.18, 4.07, 32.34], [-3.72, 4.98, 32.23], [-14.49, 3.64, 32.1], [-10.99, 0.83, 31.51], [-8.03, 3.38, 31.11], [-12.15, 2.9, 31.08], [-1.16, 1.3, 30.93], [-5.73, 0.64, 30.95], [-2.77, 3.3, 30.71], [-15.22, 0.05, 29.25], [-10.22, 4.79, 30.18], [-12.55, 0.28, 29.07], [-9.16, 3.62, 29.87], [-0.83, 0.5, 29.55], [-9.97, 2.25, 29.62], [-4.98, 0.49, 29.46], [-3.97, 1.74, 29.41], [-1.43, 4.68, 29.52], [-13.96, 0.97, 28.7], [-4.39, 4.67, 29.33], [-12.03, 3.58, 28.84], [-1.18, 1.4, 28.24], [-8.16, 4.05, 28.69], [-6.09, 0.84, 28.31], [-14.15, 2.43, 29.35], [-14.09, 1.27, 27.08], [-6.17, 3.14, 29.12], [-15.96, 3.38, 28.17]], "largest_force_eV_per_A": 0.076}, "notes_on_the_results": {"warnings": ["BaTiO₃'s bare levels, and so the dipole, are those of its partly filled plane, and may be far from a real surface's. So may the line-up, where the crystals hardly bond.", "La₂Si₂O₇'s bare levels, and so the dipole, are those of its partly filled plane, and may be far from a real surface's. So may the line-up, where the crystals hardly bond.", "The joined cell has rearranged, moving an atom of O in La₂Si₂O₇ by 2.2 Å, and another search could end elsewhere.", "Alone, the slab of La₂Si₂O₇ has rearranged, moving an atom of La by 2.4 Å. Its bare levels are that slab's, and the work is measured against it."]}, "run_times": ["structure search with the learned potential PET-MAD and D3 (272 atoms): 1,400 s on 16 vCPUs (Intel Xeon).", "r²SCAN+rVV10 potentials and edges of a bulk crystal in our DFT code, 2 runs (5 to 44 atoms): 8 to 11 s each on 16 vCPUs (AMD EPYC, Intel Xeon).", "HSE06 band edges of a bulk crystal in our DFT code (5 atoms): 6 s on 16 vCPUs (AMD EPYC).", "HSE06 band edges of a bulk crystal in our DFT code (44 atoms): 19 s on 60 vCPUs (AMD EPYC).", "r²SCAN+rVV10 relaxation of a slab in our DFT code, 3 runs (132 to 272 atoms): 190 to 2,013 s each on 16 vCPUs (AMD EPYC).", "r²SCAN+rVV10 single point of a slab in our DFT code, 3 runs (132 to 272 atoms): 92 to 547 s each on 16 vCPUs (AMD EPYC, Intel Xeon)."]}